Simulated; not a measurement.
{"material": "Fd-3m Si(110) on C2/m Zn₂V₂O₇(021)", "family": "junctions of semiconductors and insulators", "design": {"substrate": "Zn2V2O7", "film": "Si", "fit": 1}, "method": "One abrupt interface between two stoichiometric slabs in vacuum, at 0 K, with the film strained to the substrate. Indices are on the axes of each space group's standard setting. Each crystal was relaxed beforehand in r²SCAN+rVV10 in VASP. The learned potential PET-MAD ranked its faces and endings, and with D3 chose the arrangement, and but for magnetic metals and some other magnets set the film's thinning and inner displacements and each slab's far face, which DFT holds as they are. r²SCAN+rVV10 in our DFT code (PAW, 480 eV, dipole correction) relaxed up to 6 Å on each side of the interface, and the same atoms of each slab alone, for up to three pairs of endings. The values are those of the pair with the highest work of separation less the cost of its two cuts, which is the potential's less what the bare slabs gain in DFT. Band edges are those of the unstrained bulk crystals in HSE06, plus any spin–orbit shift from r²SCAN in VASP, lined up by the atoms' potentials in each slab's middle, and followed to the interface along any field there.", "check_against_measurements": {"summary": "The valence offsets were compared with published measurements on 103 pairs, whatever face was measured, and the conduction offsets on 40, many of them derived from measured gaps. They were 0.91 and 0.93 eV off (root mean square). Half of the valence offsets were within 0.38 eV, but 19 missed by over 1 eV, and the worst by 3.9 eV. Sorted afterwards, those with a face that is said to be made neutral by a partly filled plane, or with a warning of a field, did no better than predicting no change, and those with a gap of over 6 eV were about 1.2 eV off. The work and the dipole are unchecked. About a fifth of the library was added after this comparison: most of its magnets, ordered alloys and semimetals, every crystal of over 24 atoms, and those with Pr, Nd or a noble gas.", "properties": {"valence offset": {"bar": "missed, with a mean error in a change of 0.92 eV, against a bar of 0.35 and 1.76 for predicting no change", "least_change_taken_as_resolved": "0.95 eV"}, "conduction offset": {"bar": "missed, with a mean error in a change of 0.70 eV, against a bar of 0.35 and 1.42 for predicting no change", "least_change_taken_as_resolved": "0.95 eV"}}}, "known_limit": "Our DFT code often warns that a k-mesh, which is shifted off Γ, lacks the crystal's symmetry. For 107 bulk crystals with that warning, the HSE06 gaps were within 0.1 eV of VASP's. Its effect on the slabs is untested.", "warnings": ["Nothing tests how far the two crystals would react in time, or whether this interface could be grown. Other faces, endings or oxygen contents can give very different values."], "caution": "Some of these results are doubtful; see the notes after them.", "substrate": {"formula": "Zn2V2O7", "space_group": "C2/m", "lattice_lengths_A": [6.448, 8.465, 4.968], "face": "(021)", "cells_in_the_ending": 1, "outer_planes_before_relaxing": "O, O at 1.3 Å, ZnVO at 1.7 Å, O₂ at 2.1 Å", "on_the_relaxed_bare_face": "each element's outermost atom lies at a depth of 0.0 Å for O, 1.5 Å for V and 1.8 Å for Zn", "hse06_gap_eV": 3.45, "r2scan_rvv10_gap_without_spin_orbit_coupling_eV": 2.27, "spin_orbit_coupling_included": true, "bare_ionisation_energy_eV": 8.78, "bare_electron_affinity_eV": 5.33}, "film": {"formula": "Si", "space_group": "Fd-3m", "lattice_lengths_A": [5.431, 5.431, 5.431], "face": "(110)", "cells_in_the_ending": 1, "outer_planes_before_relaxing": "Si₂, Si₂ at 1.9 Å", "note": "The lattice lengths are the unstrained crystal's, and the bare levels the strained film's.", "hse06_gap_eV": 1.12, "r2scan_rvv10_gap_without_spin_orbit_coupling_eV": 0.72, "spin_orbit_coupling_included": false, "bare_ionisation_energy_eV": 5.53, "bare_electron_affinity_eV": 4.41}, "fit": "2 cells of Si(110) on 1 of Zn₂V₂O₇(021), with [1-12] along [100], in 41.4 Å² and 118 atoms; the film is strained by +2.5% and −3.2% in the plane and +0.7% along its normal", "values": {"valence_offset_eV": 2.45, "conduction_offset_eV": 0.11, "work_of_separation_J_per_m2": 1.96, "shortest_distance_across_A": 1.68, "interface_dipole_eV": -0.8, "alignment": "between types I and II, as the two conduction edges are nearly level"}, "standard_errors": {}, "definitions": {"valence_offset_eV": "The film's valence edge less the substrate's.", "conduction_offset_eV": "The film's conduction edge less the substrate's.", "work_of_separation_J_per_m2": "The energy to part the interface into two relaxed slabs, with the film still strained.", "shortest_distance_across_A": "The shortest distance between an atom of the substrate and one of the film.", "interface_dipole_eV": "How far joining raises the film's levels against the substrate's, from where a common vacuum level puts them."}, "search": ["the learned potential PET-MAD, with D3's dispersion, relaxed 32 placings, and has a work of separation of 2.04 J/m² for this one", "Zn₂V₂O₇ ends, before relaxing and in one cell of its face, in O, O at 1.3 Å, ZnVO at 1.7 Å, O₂ at 2.1 Å", "Si ends, before relaxing and in one cell of its face, in Si₂, Si₂ at 1.9 Å", "the far face of Si, away from the interface, is capped with hydrogen, which the count of atoms includes"], "other_endings": [], "bonding": "shortest distance across 1.68 Å (Si–O, the film's atom first); contacts within 1.17 times their covalent radii and 0.7 Å of both atoms' shortest: Si–O 7.3 per nm² at 1.68–1.71 Å, Si–Zn 2.4 per nm² at 2.46 Å", "structure": {"cell_A": [[6.448, 0.0, 0.0], [-2.021, 6.414, 0.0], [0.0, 0.0, 56.0]], "symbols": "O O Zn V O O O V Zn O O O O Zn V O O O V Zn O O O O Zn V O O O V Zn O O O O Zn V O O O V Zn O O O O Zn V O O O V Zn O O O O Zn V O O O V Zn O O Si Si Si Si Si Si Si Si Si Si Si Si Si Si Si Si Si Si Si Si Si Si Si Si H H Si Si Si Si Si Si Si Si Si Si Si Si Si Si Si Si Si Si Si Si Si Si Si Si H H", "substrate_atoms": 66, "positions_from_the_learned_potential_A": [[3.03, 5.71, 6.68], [0.9, 4.73, 8.07], [1.15, 2.75, 8.49], [2.86, 5.23, 8.16], [1.68, 0.93, 8.13], [4.65, 5.16, 8.72], [2.96, 3.38, 8.44], [-0.27, 5.83, 8.83], [4.2, 2.13, 9.04], [4.43, 0.21, 9.19], [-0.4, 2.64, 9.65], [0.05, 5.94, 10.53], [3.97, 2.12, 11.1], [3.96, 0.01, 11.21], [-0.27, 2.53, 11.39], [3.25, 4.93, 11.59], [1.44, 2.94, 11.57], [-0.31, 0.97, 11.96], [3.08, 3.3, 12.04], [-1.15, 5.78, 12.1], [-0.96, 3.75, 12.43], [2.84, 0.04, 12.89], [3.22, 3.06, 13.71], [-1.35, 5.76, 14.18], [5.25, 3.71, 14.49], [0.94, 6.2, 14.57], [-0.0, 2.15, 14.74], [4.64, 0.15, 14.89], [0.82, 4.57, 15.04], [-0.13, 0.52, 15.21], [2.02, 3.01, 15.29], [2.17, 0.96, 15.6], [4.04, 3.66, 16.07], [-0.0, 0.26, 16.89], [1.87, 2.96, 17.36], [2.02, 0.92, 17.67], [4.17, 3.41, 17.75], [1.2, 5.77, 17.92], [-0.6, 3.77, 18.07], [4.04, 1.78, 18.22], [1.08, 4.14, 18.39], [5.25, 0.22, 18.47], [3.38, 4.58, 18.78], [0.82, 0.87, 19.25], [1.2, 3.89, 20.07], [5.02, 0.2, 20.57], [3.1, 4.56, 20.81], [0.89, 0.66, 20.94], [4.35, 3.03, 21.09], [2.58, 1.06, 21.33], [-1.21, 5.45, 21.48], [4.26, 1.41, 21.57], [-0.1, 3.82, 21.53], [0.04, 1.85, 21.93], [1.83, 4.5, 22.4], [4.37, 1.23, 23.33], [-0.06, 3.8, 23.95], [-0.41, 1.79, 24.25], [1.93, 4.28, 24.05], [1.1, 0.39, 24.04], [3.7, 4.68, 24.1], [2.3, 2.7, 25.22], [-1.16, 5.12, 24.41], [2.89, 1.0, 24.51], [1.42, 5.66, 25.33], [-1.26, 5.15, 26.15], [5.05, 2.77, 48.12], [2.88, 1.92, 48.12], [4.04, 5.97, 46.2], [-0.35, 1.93, 46.2], [5.05, 2.76, 44.27], [2.88, 1.93, 44.28], [4.04, 5.96, 42.35], [-0.35, 1.92, 42.35], [5.05, 2.75, 40.42], [2.87, 1.92, 40.42], [4.04, 5.96, 38.48], [-0.35, 1.92, 38.48], [5.05, 2.75, 36.55], [2.87, 1.92, 36.55], [4.04, 5.96, 34.62], [-0.35, 1.92, 34.62], [5.05, 2.75, 32.68], [2.87, 1.92, 32.68], [4.03, 5.98, 30.83], [-0.35, 1.93, 30.73], [5.07, 2.71, 28.75], [2.85, 1.98, 28.74], [4.12, 5.95, 27.17], [-0.42, 1.86, 26.75], [-0.65, 2.29, 49.32], [2.12, 2.41, 49.32], [0.81, 5.98, 48.12], [-1.36, 5.13, 48.12], [1.83, 2.76, 46.2], [1.86, 5.14, 46.2], [0.82, 5.97, 44.27], [-1.36, 5.13, 44.28], [1.83, 2.75, 42.35], [1.86, 5.13, 42.35], [0.82, 5.96, 40.42], [-1.36, 5.13, 40.42], [1.83, 2.75, 38.48], [1.86, 5.13, 38.48], [0.82, 5.96, 36.55], [-1.36, 5.13, 36.55], [1.83, 2.75, 34.62], [1.86, 5.13, 34.62], [0.82, 5.96, 32.68], [-1.36, 5.13, 32.68], [1.83, 2.77, 30.72], [1.86, 5.15, 30.74], [0.8, 6.03, 28.82], [-1.33, 5.08, 29.02], [1.7, 2.84, 26.82], [1.88, 5.2, 26.92], [1.57, 5.5, 49.32], [4.34, 5.62, 49.32]], "relaxed_positions_A": [[3.03, 5.71, 6.68], [0.9, 4.73, 8.07], [1.15, 2.75, 8.49], [2.86, 5.23, 8.16], [1.68, 0.93, 8.13], [4.65, 5.16, 8.72], [2.96, 3.38, 8.44], [-0.27, 5.83, 8.83], [4.2, 2.13, 9.04], [4.43, 0.21, 9.19], [-0.4, 2.64, 9.65], [0.05, 5.94, 10.53], [3.97, 2.12, 11.1], [3.96, 0.01, 11.21], [-0.27, 2.53, 11.39], [3.25, 4.93, 11.59], [1.44, 2.94, 11.57], [-0.31, 0.97, 11.96], [3.08, 3.3, 12.04], [-1.15, 5.78, 12.1], [-0.96, 3.75, 12.43], [2.84, 0.04, 12.89], [3.22, 3.06, 13.71], [-1.35, 5.76, 14.18], [5.25, 3.71, 14.49], [0.94, 6.2, 14.57], [-0.0, 2.15, 14.74], [4.64, 0.15, 14.89], [0.82, 4.57, 15.04], [-0.13, 0.52, 15.21], [2.02, 3.01, 15.29], [2.17, 0.96, 15.6], [4.04, 3.66, 16.07], [-0.0, 0.26, 16.89], [1.87, 2.96, 17.36], [2.02, 0.92, 17.67], [4.17, 3.41, 17.75], [1.2, 5.77, 17.92], [-0.6, 3.77, 18.07], [4.04, 1.78, 18.22], [1.08, 4.14, 18.39], [5.25, 0.22, 18.47], [3.38, 4.58, 18.78], [0.82, 0.87, 19.25], [1.2, 3.89, 20.07], [4.94, 0.16, 20.53], [3.14, 4.58, 20.83], [0.95, 0.68, 20.95], [4.35, 3.05, 21.06], [2.57, 1.11, 21.37], [-1.22, 5.46, 21.43], [4.33, 1.42, 21.56], [-0.11, 3.83, 21.53], [-0.02, 1.84, 21.86], [1.85, 4.47, 22.41], [4.39, 1.23, 23.33], [-0.08, 3.82, 23.92], [-0.45, 1.81, 24.3], [1.91, 4.24, 24.05], [1.08, 0.4, 24.01], [3.71, 4.7, 24.05], [2.31, 2.69, 25.24], [-1.18, 5.14, 24.46], [2.89, 0.98, 24.47], [1.37, 5.65, 25.35], [-1.31, 5.15, 26.18], [5.04, 2.79, 48.15], [2.87, 1.93, 48.15], [4.04, 5.98, 46.22], [-0.36, 1.94, 46.23], [5.05, 2.77, 44.3], [2.87, 1.94, 44.3], [4.04, 5.97, 42.37], [-0.36, 1.94, 42.37], [5.05, 2.77, 40.44], [2.87, 1.94, 40.44], [4.04, 5.97, 38.51], [-0.36, 1.94, 38.51], [5.05, 2.77, 36.57], [2.87, 1.94, 36.57], [4.04, 5.97, 34.64], [-0.36, 1.94, 34.64], [5.05, 2.77, 32.71], [2.87, 1.94, 32.71], [4.02, 5.99, 30.86], [-0.36, 1.94, 30.75], [5.07, 2.71, 28.77], [2.85, 1.99, 28.75], [4.07, 5.96, 27.21], [-0.42, 1.86, 26.77], [-0.65, 2.3, 49.34], [2.12, 2.42, 49.34], [0.81, 5.99, 48.15], [-1.37, 5.14, 48.15], [1.82, 2.77, 46.22], [1.86, 5.15, 46.23], [0.81, 5.98, 44.3], [-1.36, 5.15, 44.3], [1.82, 2.77, 42.37], [1.86, 5.14, 42.37], [0.81, 5.97, 40.44], [-1.37, 5.14, 40.44], [1.82, 2.77, 38.51], [1.86, 5.14, 38.51], [0.81, 5.97, 36.57], [-1.37, 5.14, 36.57], [1.82, 2.77, 34.64], [1.86, 5.14, 34.64], [0.81, 5.97, 32.71], [-1.37, 5.14, 32.71], [1.82, 2.78, 30.74], [1.85, 5.16, 30.75], [0.78, 6.03, 28.83], [-1.34, 5.08, 29.05], [1.71, 2.84, 26.83], [1.86, 5.2, 26.91], [1.56, 5.51, 49.34], [4.33, 5.63, 49.34]], "largest_force_eV_per_A": 0.061}, "notes_on_the_results": {"warnings": ["Alone, the slab of Si has states deep in its gap, as a face that isn't fully reconstructed does. Its bare levels, the dipole and the work may therefore be far from a real surface's, and so may the line-up where the crystals hardly bond.", "The joined cell has next to no gap in r²SCAN, so the offsets depend on how the states there are filled."]}, "run_times": ["structure search with the learned potential PET-MAD and D3 (118 atoms): 360 s on 16 vCPUs (AMD EPYC).", "r²SCAN+rVV10 potentials and edges of a bulk crystal in our DFT code, 2 runs (2 to 11 atoms): 5 to 6 s each on 16 vCPUs (AMD EPYC, Intel Xeon).", "HSE06 band edges of a bulk crystal in our DFT code, 2 runs (2 to 11 atoms): 6 to 8 s each on 16 vCPUs (AMD EPYC, Intel Xeon).", "r²SCAN+rVV10 relaxation of a slab in our DFT code, 3 runs (52 to 118 atoms): 57 to 414 s each on 16 vCPUs (AMD EPYC, Intel Xeon).", "r²SCAN+rVV10 single point of a slab in our DFT code, 3 runs (52 to 118 atoms): 20 to 111 s each on 16 vCPUs (AMD EPYC)."]}